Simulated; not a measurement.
{"formula": "Hf2Ni2Ir4B", "space_group": "I4/mmm", "property": "orbital make-up of the electronic states", "method": {"name": "r²SCAN, with Löwdin's projections of the states", "program": "our DFT code", "known_error": "In our tests on 61 crystals, our DFT code and VASP agreed within 0.05 eV on a centre and 1 point on a share nine times in ten, but another choice of orbitals often changes a share by 10 to 60% of itself, and typically moves a centre by 0.1 eV, or by 0.3 for an early metal's d and 0.7 for a metal's p."}, "notes": ["Our DFT code projects the states on free atoms' orbitals, made orthogonal by Löwdin's method, and our own script averages over energy, so counts and shares are approximate.", "A shell's centre is the mean energy of the middle 80% of its filled states, over all its element's atoms, and its marks are the means around their 10% and 90% points. Its count includes its share of the bonds, so a formally empty shell has one too.", "Energies are from the Fermi level, and states are counted down to −12 eV, or −17 for Hf 5d and B 2p. A shell may have gaps between its marks, so its centre is a mean and needn't be a level. Weight in a distant band can pull a mark far out, and the centre too.", "Densities of states are of both spins, and are converged to about 5%, except beside narrow peaks and in dips. Those at the Fermi level are averaged over about 0.1 eV, so beside a steep edge they take in its tail.", "The rest of the states lies in shells that aren't named, such as most elements' outer s, or in no orbital, as between the atoms. Most metals' empty p shells aren't projected on, so their neighbours' counts and shares take in part of that weight.", "These states are calculated without spin–orbit coupling, which would split Hf 5d and Ir 5d."], "caution": "The crystal's structure or ground state is in some doubt; see the notes after the results.", "structure": {"cell": {"a": 5.673, "c": 7.694}, "sites": [["Hf", "4d", 0, 0.5, 0.25], ["Ni", "4e", 0, 0, 0.2596], ["Ir", "8h", 0.2572, 0.2572, 0], ["B", "2a", 0, 0, 0]], "relaxed_in": "r²SCAN", "starting_structure": "a guess, made by putting other elements into another crystal's structure, and relaxing or resizing it with learned potentials"}, "values": {"filled_shells": {"Hf 5d": {"electrons_per_atom": 2.9, "centre_eV": -3.59, "lower_mark_eV": -6.2, "upper_mark_eV": -1.3}, "Ni 3d": {"electrons_per_atom": 8.8, "centre_eV": -2.12, "lower_mark_eV": -4.1, "upper_mark_eV": -0.9}, "Ir 5d": {"electrons_per_atom": 8.0, "centre_eV": -3.46, "lower_mark_eV": -5.9, "upper_mark_eV": -1.1}, "B 2p": {"electrons_per_atom": 2.7, "centre_eV": -5.59, "lower_mark_eV": -7.5, "upper_mark_eV": -2.1}}, "states_at_the_fermi_level_per_eV_per_atom": 0.41, "mean_states_per_eV_per_atom_in_ranges_from_the_fermi_level": {"−1.5 to 0 eV": 0.83, "−0.3 to 0 eV": 0.61, "0 to 0.3 eV": 0.3, "0 to 1.5 eV": 0.33}, "shares_at_the_fermi_level_percent": {"Ir 5d": 50, "Ni 3d": 39, "Hf 5d": 4, "B 2p": 2, "the rest": 5}, "states_at_the_fermi_level_per_eV_per_atom_of_its_element": {"Hf 5d": 0.07, "Ni 3d": 0.72, "Ir 5d": 0.46, "B 2p": 0.069}}, "ground_state": {"method": "r²SCAN", "program": "our DFT code", "energy_above_hull_meV_per_atom": 0, "magnetic_order": "antiferromagnetic", "kind_of_order_is_decided_in_this_method": false}, "notes_on_the_results": {"notes": ["Within 1.5 eV of the Fermi level the density of states, per eV and atom and averaged over about 0.1 eV, is highest (2.05) at −1.45 eV. Within 1.5 eV of the Fermi level it is lowest (0.11) at +0.35 eV.", "The remaining notes are on the crystal's structure and ground state.", "The magnetic order is undecided, since the lowest states are too close to rank with confidence. DFT often gives a metal weak moments that the real one lacks, so this one's may not be real."]}, "run_times": {"this_property": ["Our DFT code, r²SCAN single point with density of states (9 atoms, 9×9×9 k-mesh, 16×16×16 k-mesh for the density of states, spin-polarised): 2.1 min on 16 vCPUs (AMD EPYC)."]}}